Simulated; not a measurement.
{"formula": "Fr2CaI2Cl2", "space_group": "I4/mmm", "property": "effective masses", "method": {"name": "r²SCAN+rVV10 without spin–orbit coupling or phonons, as the bare bands' conductivity masses, averaged over each edge's carriers at 300 K", "program": "The DFT code and BoltzTraP2 26.3.1", "known_error": "In our tests against HSE06 with spin–orbit coupling, r²SCAN's mean masses were 8% off for the electrons of 12 semiconductors and 13% off for the holes of nine, which were mostly too light."}, "notes": ["A carrier's mass is the harmonic mean over directions.", "The distance to the next band is the least at one k-point, among the states within 0.1 eV of the edge.", "Spin–orbit coupling on its heavy atoms can change the masses markedly.", "Spin–orbit coupling splits a degenerate valence top, and can make the holes' density-of-states mass lighter.", "The remaining notes are on the crystal's structure and ground state.", "Nearly all the compounds of Fr from which the hull is built are copies of like elements' compounds, so a missing competing phase is likelier than usual.", "The gap of a halide in r²SCAN+rVV10 is typically 25 to 35% too narrow, by our tests.", "With spin–orbit coupling a gap in r²SCAN+rVV10 is usually too narrow, so it needn't be nearer the real one than the gap without."], "values": {"electron_mass_mₑ": 0.33, "electron_density_of_states_mass_mₑ": 0.32, "effective_density_of_conduction_states_at_300_K_per_cm3": 4.5e+18, "conduction_bottom_at": "Γ", "distance_to_the_next_conduction_band_eV": 0.07, "hole_mass_mₑ": 2.0, "hole_masses_by_direction_mₑ": {"in the ab plane": 1.5, "along c": 6.7}, "hole_density_of_states_mass_mₑ": 6.4, "effective_density_of_valence_states_at_300_K_per_cm3": 4.1e+20, "valence_top_at": "Γ", "distance_to_the_next_valence_band_eV": 0.0}, "structure": {"cell": {"a": 5.485, "c": 19.085}, "sites": [["Fr", "4e", 0, 0, 0.3679], ["Ca", "2a", 0, 0, 0], ["I", "4e", 0, 0, 0.1637], ["Cl", "4c", 0, 0.5, 0]], "relaxed_in": "r²SCAN+rVV10", "starting_structure": "a guess, made by putting other elements into another crystal's structure, with its cell estimated from like compounds, by learned potentials and a fit to DFT's volumes"}, "ground_state": {"method": "r²SCAN+rVV10", "program": "dft", "energy_above_hull_meV_per_atom": 0, "magnetic_order": "none"}, "notes_on_the_results": {"notes": ["Two bands meet at the valence top, to within 5 meV."]}, "run_times": {"this_property": ["r²SCAN+rVV10 single point with band energies, 2 runs (7 atoms, 36 k-points): 22 s (bands at 51 k-points) and 44 s (bands at 30 k-points) on 4 vCPUs (Intel Xeon).", "r²SCAN+rVV10 single point with band energies, 4 runs (7 atoms, 36 k-points): from 10 s (bands at 178 k-points) to 34 s (bands at 320 k-points) on 16 vCPUs, summing to 80 s.", "BoltzTraP2, band interpolation and Boltzmann transport (7 atoms, 9 bands, 476 irreducible k-points): 12 s on 4 vCPUs (Intel Xeon).", "Together these used 27 vCPU-minutes."]}}